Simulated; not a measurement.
{"property": "local vibrational modes of a defect", "host": "α-quartz SiO₂", "formula": "SiO2", "defect": "Hf on a site of Si paired with an interstitial H", "symbol": "Hf_Si–H_i", "charge": "-1", "space_group_of_the_host": "P3_221", "series": ["Local modes of an interstitial H paired with another defect, in α-quartz SiO₂", "Local modes of Hf_Si–H_i in α-quartz SiO₂, by charge", "Local modes of Hf_Si–H_i(-1) across hosts"], "method": "Every value is calculated by DFT, and not measured, in the plane-wave PAW program VASP 6.6.1, and is in the meta-GGA r²SCAN unless it's under another method's name. The cell has 144 sites, on the lattice of r²SCAN in our DFT code, with one mean-value k-point, a cutoff of 500 eV and the PAW files H_GW, Hf_sv_GW, O_GW_new and Si. Its charge has a uniform background, and its forces no correction for that. Each run began with a rough one in PBEsol, from neutral atoms, whose mismatch in charge can set off a BRMIX warning there. The form and spin that it starts from were the lowest at this charge in HSE06, in a search of many sites, shapes and spins in our DFT code, on an earlier build, in which this charge is stable for some Fermi levels. That leaves out states whose carrier spreads into the host's bands. Such a search misses a lower form in about 4% of cases. r²SCAN relaxed that start, and moved the light atom (H#1) by ±0.02 Å along three axes. The other force constants began as the perfect supercell's in r²SCAN, with guessed springs for new bonds. Those that a local mode needs were then calculated, by further moves along it, until at least 95% of it lay along calculated moves. That analysis is by our own code. To compare methods, r²SCAN, the screened hybrid HSE06 and the GGAs PBEsol and RPBE were each set to relax the defect in a cell of 72 sites with one k-point, and to move it there along the highest of those modes, up to three (only the highest of a degenerate set), allowing for a small change in their shape. All keep that one lattice. Each method's own would change its values. There is no dispersion term, spin–orbit coupling, temperature or zero-point expansion of the lattice.", "lab_check": "For modes of H, r²SCAN passed a check against 43 measured lines, mostly stretches, in Si, Ge, III–V and II–VI compounds and oxides. Taking the anharmonic fundamental where one is given, it was 3.3% off on average and 12% at worst, and its changes between defects in one host were 15% off, with the right sign in all 61 that were over 3%. Ten of those stretches have only a harmonic value, which was 5% too high on average. With the same anharmonic shifts, HSE06 was about 4% off (mostly too high), PBEsol 6% (mostly too low) and RPBE 3%. Over both H and heavier atoms, 45 isotope shifts were 4.6% off. Most of the measured lines were read in abstracts, reviews and tables, and no mode in a gap of the host's bands was among them.", "known_error": "Most defects' modes in such crystals differ by under 3% between this cell and a smaller one. But among those for which the smaller was given up, as here, they differed by up to 15%, and no cell larger than this one was tried. Harder PAW files at 950 eV changed 115 defects' modes by 0.5% on average and 7% at most. Moving every atom changed three defects' by at most 0.2%. A mode near a band's edge can count as local in one cell and not in another, and one can be missed if it's weakly localised, above all in a gap, or if it lies mostly on a displaced neighbour. Under 1,000 cm⁻¹ HSE06's values, which come from its forces, are now and then rough. ", "definitions": "A local mode here lies outside the perfect crystal's phonon bands (over 1% above their top, or in a gap and 2.5% clear of them), and has at least 30% of its kinetic energy on the light atoms and their neighbours. The defect's other atoms may have modes of their own, which are given apart, and only where they were calculated and lie over 2% above the bands. The point group is that of the atoms within about 3 Å of the defect, to 0.05 Å. Modes that it makes degenerate are given as one, at their mean, since the cell's shape and its k-points can split them, and can lower the point group too. Wavenumbers are harmonic unless they're called anharmonic, and are for each element's commonest isotope. Whether a mode shows in infrared absorption or Raman scattering isn't calculated. A light atom's force constants and own wavenumbers are with every other atom held, along its three principal axes, and aren't lines of a spectrum. Its quartiles are those of the wavenumbers among which its kinetic energy along that axis is shared once all atoms move. Inside the host's bands these are rough, since they rest mostly on the perfect crystal's force constants, and are no sharp lines. A small v is a vacancy.", "notes": ["A smaller cell, of 72 sites, was tried first and given up. A light atom's bond came out 1.1% off the search's."], "structure_in_r²SCAN": {"shape": "One Hf lies on a 4-fold site of Si, with 1 H at 1.90 Å and 4 O at 1.95 to 1.99 Å. One H lies between the sites, with 1 Si at 1.77 Å and 1 Hf at 1.90 Å. Those two atoms are 1.90 Å apart.", "point_group": "C1", "atoms_Å": {"H#1": "0.000 0.000 0.000", "Si#2": "1.541 -0.020 0.869", "Hf#3": "0.001 1.747 -0.757", "O#4": "1.793 -1.167 -0.295", "O#5": "-1.335 0.770 -1.866", "O#6": "1.504 1.575 0.537"}, "largest_force_left_eV/Å": 0.007}, "electrons_in_r²SCAN": {"net_spin_μB": 0, "least_gap_within_one_spin_at_the_k_point_eV": 4.97, "energies_of_other_net_spins_above_it_unrelaxed_with_72_sites_and_one_k_point_eV": {"2 μB": 5.61}}, "top_of_the_host's_phonon_bands_in_r²SCAN": "1226 cm⁻¹, from the force constants of a perfect cell of 144 sites. Those lack the long-range field of the longest longitudinal optical waves, which may lie higher, or in a gap. Without that field a gap among the optical bands can also close, and a mode in it then isn't listed.", "local_modes": [{"r²SCAN_wavenumber_cm⁻¹": 1659, "degeneracy": 1, "lies": "35% above the host's phonon bands", "motion": "It mainly stretches Hf#3–H#1.", "shares_of_its_kinetic_energy": {"H#1": 0.97}, "moves_for_a_longest_of_1": {"H#1": "0.12 -0.91 0.39"}, "changes_of_bonds_with_those_moves": {"H#1–Si#2": -0.3, "H#1–Hf#3": 1.0, "H#1–O#4": -0.57}, "direction_of_H#1's_move": "67° from the c axis", "isotopes_in_r²SCAN": [{"change": "D in place of H at H#1", "no_value": "It then mixes with other modes, or no longer counts as local."}], "by_method_with_72_sites_and_one_k_point_cm⁻¹": {"r²SCAN": 1638, "HSE06": 1639, "PBEsol": 1599, "RPBE": 1631}, "methods'_range_as_%_of_their_mean": 2.4}, {"r²SCAN_wavenumber_cm⁻¹": 1375, "degeneracy": 1, "lies": "12% above the host's phonon bands", "shares_of_its_kinetic_energy": {"H#1": 0.9, "O#4": 0.04, "O#6": 0.02}, "moves_for_a_longest_of_1": {"H#1": "-0.90 -0.30 -0.33", "O#4": "0.02 -0.04 -0.02"}, "changes_of_bonds_with_those_moves": {"H#1–Si#2": 0.94, "H#1–Hf#3": 0.14, "H#1–O#4": 0.58}, "direction_of_H#1's_move": "71° from the c axis", "isotopes_in_r²SCAN": [{"change": "D in place of H at H#1", "no_value": "It then mixes with other modes, or no longer counts as local."}], "by_method_with_72_sites_and_one_k_point_cm⁻¹": {"r²SCAN": 1402, "HSE06": 1407, "PBEsol": 1425, "RPBE": 1463}, "methods'_range_as_%_of_their_mean": 4.3}, {"r²SCAN_wavenumber_cm⁻¹": 981, "degeneracy": 1, "lies": "in the gap between the host's phonon bands, from 861 to 1062 cm⁻¹", "shares_of_its_kinetic_energy": {"H#1": 0.7, "O#4": 0.06, "Si#2": 0.04}, "moves_for_a_longest_of_1": {"H#1": "-0.48 0.32 0.82", "O#4": "-0.01 0.05 0.06"}, "changes_of_bonds_with_those_moves": {"H#1–O#4": 0.64}, "direction_of_H#1's_move": "35° from the c axis", "isotopes_in_r²SCAN": [{"change": "D in place of H at H#1", "no_value": "It then mixes with other modes, or no longer counts as local."}], "by_method_with_72_sites_and_one_k_point_cm⁻¹": {"r²SCAN": 990, "HSE06": 978, "PBEsol": 947, "RPBE": 969}, "methods'_range_as_%_of_their_mean": 4.4}, {"r²SCAN_wavenumber_cm⁻¹": 913, "degeneracy": 1, "lies": "in the gap between the host's phonon bands, from 861 to 1062 cm⁻¹", "motion": "It's mostly a motion of other atoms, with under a tenth of its kinetic energy on H#1.", "shares_of_its_kinetic_energy": {"O#6": 0.45, "Si#2": 0.4}, "moves_for_a_longest_of_1": {"H#1": "-0.53 0.03 -0.27", "Si#2": "-0.05 0.69 -0.19", "O#4": "-0.08 0.04 0.03", "O#5": "-0.05 0.06 0.09", "O#6": "0.03 -0.97 0.23"}, "changes_of_bonds_with_those_moves": {"H#1–Si#2": 0.45, "H#1–Hf#3": -0.13, "H#1–O#4": 0.33}}], "light_atoms_in_r²SCAN": [{"atom": "H#1", "neighbours_Å": {"Si#2": 1.769, "Hf#3": 1.904, "O#4": 2.159}, "principal_axes": [{"axis": "0.09 -0.92 0.38", "force_constant_eV/Å²": 9.96, "own_wavenumber_cm⁻¹": 1640, "quartiles_cm⁻¹": [1660, 1660, 1660]}, {"axis": "0.90 0.24 0.37", "force_constant_eV/Å²": 6.65, "own_wavenumber_cm⁻¹": 1339, "quartiles_cm⁻¹": [1370, 1370, 1370]}, {"axis": "-0.43 0.31 0.85", "force_constant_eV/Å²": 3.56, "own_wavenumber_cm⁻¹": 980, "quartiles_cm⁻¹": [980, 980, 980]}], "harmonic_zero_point_energy_saved_by_D_meV": 71}], "bonds_by_method_with_72_sites_and_one_k_point_Å": {"H#1–Si#2": {"r²SCAN": 1.744, "HSE06": 1.75, "PBEsol": 1.719, "RPBE": 1.701}}, "host_crystal": {"primitive_cell_Å": ["4.9192 0.0000 0.0000", "-2.4596 4.2602 0.0000", "0.0000 0.0000 5.4160"], "supercell_matrices": {"144 sites": [[-2, 1, 0], [-2, -3, 0], [2, 1, 2]], "72 sites": [[-1, -2, -1], [1, 2, -1], [2, 0, -1]]}}, "run_times": ["r²SCAN relaxation, force constants and local modes, in VASP, in the small cell (73 atoms): 3,810 s on 16 vCPUs (AMD EPYC).", "r²SCAN relaxation, force constants and local modes, in VASP, in the main cell (145 atoms): 9,934 s on 16 vCPUs (AMD EPYC).", "r²SCAN relaxation and displacements, in VASP, in the small cell (73 atoms): 1,655 s on 16 vCPUs (AMD EPYC).", "HSE06 relaxation and displacements, in VASP, in the small cell (73 atoms): 4,142 s on 16 vCPUs (AMD EPYC).", "PBEsol relaxation and displacements, in VASP, in the small cell (73 atoms): 424 s on 16 vCPUs (AMD EPYC).", "RPBE relaxation and displacements, in VASP, in the small cell (73 atoms): 820 s on 16 vCPUs (AMD EPYC).", "r²SCAN single point at another spin, in VASP, in the small cell (73 atoms): 123 s on 16 vCPUs (AMD EPYC)."]}